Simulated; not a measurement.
{"material": "amorphous Y₄₄Si₃₄Al₂₂ oxide", "family": "silicate, aluminate and oxynitride glasses", "design": {"Al": 22, "Mg": 0, "Sr": 0, "La": 0, "Y": 44, "Sc": 0, "Ta": 0, "Ti": 0, "nitrogen": 0}, "nominal_atomic_percent": {"Y": 16.48, "Si": 12.73, "Al": 8.24, "O": 62.55}, "method": "One small cell of this glass, which a learned potential quenched from the melt. r²SCAN in the DFT code relaxed the atoms without spin, in a cell whose volume the potential had set, and HSE06 was run on the result. A gap lies between a cell's highest filled and lowest empty levels at Γ, so tail and defect states count. The formation energy is from the elements' crystals and O₂ and N₂ molecules, with no correction. The quench is many orders of magnitude faster than any real melt's, and the glass has no hydrogen or pores, so a deposited film may be denser or lighter. This composition may crystallise or unmix when it is really melted.", "check_against_measurements": "None of these values has been checked against measurements.", "atoms_in_the_cell": {"Al": 6, "O": 52, "Si": 11, "Y": 14}, "shows_crystalline_order": false, "formation_energy_ev_per_atom": -3.373, "r2scan_gap_ev": 4.461, "hse06_gap_ev": 5.554, "relaxation": {"converged": true, "steps": 5, "energy_change_ev": -0.12, "largest_force_left_ev_per_angstrom": 0.057}, "structure_from_the_learned_potential": {"cubic_cell_side_angstrom": 10.345, "positions_angstrom": {"Al": [[7.799, 7.247, 0.606], [5.49, 6.816, 2.847], [4.975, 9.53, 9.174], [8.959, 0.024, 3.23], [4.48, 1.666, 0.513], [3.883, 9.01, 4.683]], "O": [[6.435, 6.095, 4.077], [2.294, 7.322, 1.304], [8.624, 4.797, 4.993], [2.578, 7.764, 5.288], [3.524, 4.869, 4.675], [7.102, 6.214, 9.643], [10.193, 7.002, 9.209], [9.326, 2.709, 9.24], [4.567, 5.974, 1.571], [0.941, 9.542, 9.661], [8.128, 9.107, 4.21], [6.759, 7.677, 1.973], [3.401, 3.432, 0.554], [5.955, 5.749, 7.334], [7.21, 2.744, 7.656], [6.22, 2.937, 3.659], [5.658, 0.431, 7.679], [1.603, 1.045, 7.92], [4.513, 8.485, 0.429], [4.906, 8.307, 5.975], [8.487, 8.676, 10.277], [7.901, 7.739, 7.26], [4.029, 0.89, 2.091], [2.536, 2.491, 5.784], [8.765, 0.599, 7.471], [1.006, 2.489, 1.01], [9.68, 2.798, 6.546], [0.294, 7.047, 4.545], [9.104, 6.449, 1.559], [10.22, 9.593, 2.206], [5.9, 2.778, 1.06], [5.702, 8.092, 8.451], [1.386, 6.76, 7.182], [3.323, 9.267, 8.422], [0.42, 9.075, 6.416], [2.507, 2.726, 3.064], [0.979, 4.515, 5.358], [5.233, 2.611, 6.16], [5.592, 0.351, 10.344], [1.414, 4.861, 1.942], [5.304, 10.223, 4.341], [4.232, 7.952, 3.264], [10.183, 1.08, 3.957], [3.79, 6.213, 9.532], [2.612, 0.003, 4.438], [8.226, 3.547, 1.896], [9.641, 5.278, 7.292], [2.98, 1.007, 9.982], [1.046, 4.697, 9.171], [4.808, 2.767, 8.834], [7.555, 0.952, 2.431], [2.992, 4.617, 7.244]], "Si": [[2.199, 10.304, 8.991], [5.687, 2.063, 7.618], [3.729, 7.085, 0.569], [6.783, 6.921, 8.136], [2.559, 4.11, 5.759], [8.76, 2.184, 7.85], [2.166, 3.452, 1.677], [9.811, 4.349, 5.966], [7.032, 2.556, 2.281], [1.04, 7.717, 5.832], [0.454, 5.881, 8.258]], "Y": [[2.429, 3.008, 8.749], [6.412, 4.41, 5.397], [5.32, 4.585, 10.136], [0.266, 8.021, 0.8], [3.837, 6.943, 7.331], [8.514, 6.869, 3.734], [2.345, 6.287, 3.402], [6.656, 9.465, 5.995], [9.817, 4.066, 0.589], [4.214, 1.839, 4.247], [9.419, 9.054, 8.351], [5.697, 9.753, 2.051], [0.922, 0.901, 5.804], [1.582, 0.71, 2.463]]}}, "structure_relaxed_by_dft": {"cubic_cell_side_angstrom": 10.345, "positions_angstrom": {"Al": [[7.804, 7.256, 0.627], [5.503, 6.795, 2.88], [4.979, 9.53, 9.191], [8.967, 0.014, 3.215], [4.484, 1.657, 0.514], [3.9, 9.002, 4.692]], "O": [[6.453, 6.083, 4.115], [2.333, 7.341, 1.33], [8.639, 4.778, 4.968], [2.582, 7.785, 5.324], [3.499, 4.872, 4.653], [7.09, 6.22, 9.673], [10.128, 6.995, 9.202], [9.242, 2.756, 9.216], [4.617, 5.968, 1.57], [0.951, 9.534, 9.666], [8.132, 9.11, 4.213], [6.787, 7.658, 2.019], [3.402, 3.431, 0.554], [5.954, 5.746, 7.365], [7.198, 2.766, 7.554], [6.231, 2.933, 3.662], [5.666, 0.445, 7.659], [1.6, 1.053, 7.93], [4.546, 8.481, 0.443], [4.931, 8.271, 5.97], [8.479, 8.689, 10.298], [7.885, 7.756, 7.306], [4.063, 0.875, 2.094], [2.519, 2.491, 5.768], [8.749, 0.62, 7.458], [1.0, 2.516, 0.965], [9.695, 2.803, 6.536], [0.305, 7.063, 4.554], [9.121, 6.448, 1.562], [10.216, 9.539, 2.209], [5.901, 2.78, 1.063], [5.682, 8.091, 8.459], [1.375, 6.771, 7.198], [3.324, 9.277, 8.435], [0.402, 9.079, 6.42], [2.503, 2.688, 3.031], [0.99, 4.528, 5.352], [5.178, 2.62, 6.146], [5.605, 0.359, 10.339], [1.44, 4.875, 1.948], [5.301, 10.206, 4.351], [4.221, 7.909, 3.29], [10.202, 1.069, 3.921], [3.797, 6.217, 9.553], [2.608, 10.34, 4.425], [8.236, 3.541, 1.893], [9.633, 5.284, 7.269], [2.971, 1.005, 10.004], [1.022, 4.706, 9.163], [4.81, 2.763, 8.816], [7.547, 0.954, 2.436], [3.001, 4.613, 7.223]], "Si": [[2.198, 10.319, 8.999], [5.673, 2.07, 7.582], [3.763, 7.083, 0.592], [6.768, 6.925, 8.16], [2.561, 4.105, 5.749], [8.74, 2.205, 7.817], [2.154, 3.457, 1.672], [9.829, 4.351, 5.955], [7.033, 2.557, 2.278], [1.044, 7.728, 5.849], [0.425, 5.895, 8.254]], "Y": [[2.408, 3.008, 8.756], [6.448, 4.361, 5.419], [5.323, 4.578, 10.121], [0.286, 7.99, 0.789], [3.834, 6.968, 7.348], [8.515, 6.883, 3.727], [2.328, 6.315, 3.431], [6.659, 9.476, 5.997], [9.798, 4.06, 0.568], [4.209, 1.811, 4.227], [9.398, 9.087, 8.383], [5.727, 9.764, 2.04], [0.925, 0.89, 5.783], [1.58, 0.678, 2.433]]}}, "run_times": ["a learned potential's quench at 7 K/ps in LAMMPS, 4 melts to a run, 4 runs (398 to 403 atoms): 3,659 to 4,357 s each on 4 vCPUs (AMD EPYC).", "a learned potential's quench of 6 small cells in LAMMPS (80 atoms): 212 s on 4 vCPUs (AMD EPYC).", "r²SCAN relaxation, 6 runs (80 to 83 atoms): 38 to 62 s each on 16 vCPUs (Intel Xeon).", "r²SCAN single point, 6 runs (80 to 83 atoms): 9 to 16 s each on 16 vCPUs (Intel Xeon).", "HSE06 single point, 6 runs (80 to 83 atoms): 23 to 42 s each on 16 vCPUs (Intel Xeon)."]}